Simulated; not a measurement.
{"title": "Diffusion of F through AuAl₂, as an interstitial", "series": ["F in intermetallic compounds, between the sites", "Light impurities in AuAl₂, between the sites"], "method": "Plane-wave PAW DFT in VASP 6.6.1, in a neutral periodic cell of the ideal crystal, of fixed size, with no spin–orbit coupling. The supercells have no spin, though PBEsol tested the guest's main structures for a moment. The learned potentials PET-MAD-S 1.6 and PET-OMat-S 1.0 proposed structures and shaped the optimiser's steps, and give none of the values. r²SCAN relaxed them with quicker settings: a coarse 2×2×2 k-mesh, a smearing of 0.2 eV, a cutoff of 400 eV, and softer PAW datasets, some with fewer semicore shells. Those also gave the guest's force constants, by central differences with the host held still. Its final energies are single points at 500 eV, with the recommended or harder datasets, on a 5×5×5 mesh in the coarse mesh's density (Harris's energy), extrapolated from a smearing of 0.1 eV to none. For those each structure was given any symmetry that it had within 0.1 Å, and stretched to those datasets' lattice, which was relaxed at 800 eV. r²SCAN+rVV10, PBEsol and RPBE gave single points at those structures on the coarse mesh, stretched to each one's own lattice (for r²SCAN+rVV10 only to first order, by the pressure), and take r²SCAN's correction for the mesh and its force constants. Each relaxed its own gases and elements.", "search": "Between them the potentials found 16 forms and tried 123 paths. r²SCAN's runs on those that could matter numbered 16 for single points, 4 for relaxations and 7 for searches for saddles. Each new saddle that converged was followed down to its ends. Twenty random cases were searched again, harder and from another seed but with the same potentials. They gave no path that was over 0.02 eV (1%) lower. The guest may push out a host atom that stays near, but the crystal has no other defect. In a real film, grain boundaries are often much faster than the lattice.", "definitions": "A migration barrier is the highest saddle of the lowest path found on which the guest can travel without end in those directions, over its lowest form. Directions are on the conventional cell's three axes. The diffusivity is a lone interstitial's, from harmonic transition-state theory for each hop found, summed over the crystal's network of them. It counts only the guest's own vibrations, and leaves out the host's, tunnelling, recrossing, expansion, melting and changes of phase. The theory fails where a barrier is under a few kT, and an error of 0.1 eV is 0.75 decades at 400 °C. The activation energy and D₀ are those of the tangent to ln D against 1/kT. The permeability is the interstitials' steady flux times a film's thickness, with 1 bar of each named gas on one side and no guest on the other. It assumes a dilute solution, surfaces in equilibrium with the gases, and that no compound of the guest forms, so under a reactive gas it's only a coefficient, to be scaled down to the guest's real activity. A relaxation volume is the defect's swelling of the crystal at a fixed shape: the rise in the cell's pressure times its volume, over the bulk modulus for an even scaling of the perfect crystal. A free crystal's can differ much where the crystal is anisotropic or its atoms shift under pressure, and a small one even in sign. The strain energy is roughly what the even swelling would release, and hasn't been taken off.", "known_errors": "We found no sound measurement for this sort of guest and host, so these values are unchecked. In tests, a still finer mesh moved barriers by up to 0.04 eV (3%) in eight cases, harder datasets at 600 eV by up to 0.01 eV (1%) in six, and a self-consistent density by as much in five. The fine mesh's own correction can be 0.2 eV (about 10%), so the path that the coarse one chose may not be quite the lowest. The cell's size wasn't tested. Relaxation volumes come from the coarse mesh, and were up to 12% off for five interstitials, and probably about 20% for copper's vacancy, though one doubtful test gave 50%. A hop that seemed to lie well under the highest had only one single point, which can miss its top.", "doubts": ["Some of these results are doubtful; see the notes after them."], "host": {"name": "AuAl₂", "structure": "fluorite", "space_group": "Fm-3m (225)", "r²SCAN lattice constants, Å": [6.005, 6.005, 6.005], "r²SCAN bulk modulus, under a uniform stretch with no relaxation, GPa": 119, "supercell": "96 sites, about 12 Å or more from their images", "formation energy, eV per atom": {"r²SCAN": -0.49, "r²SCAN+rVV10": -0.47, "PBEsol": -0.46, "RPBE": -0.42}, "r²SCAN mean Bader charges, e": {"Au": -3.61, "Al": 1.81}}, "traps": "In r²SCAN, the Al vacancy binds this guest by 0.82 eV. In r²SCAN, the Au vacancy binds this guest by 1.90 eV. Such traps lower the effective diffusivity, but not the steady permeation by interstitials.", "values": {"migration barrier in all three dimensions, eV": {"static": {"r²SCAN": 0.22, "r²SCAN+rVV10": 0.15, "PBEsol": -0.02, "RPBE": 0.08}, "with zero-point energies": {"r²SCAN": 0.19, "r²SCAN+rVV10": 0.13, "PBEsol": -0.04, "RPBE": 0.06}}, "agreement": "r²SCAN, r²SCAN+rVV10, PBEsol and RPBE put the lowest static barrier from -0.02 to 0.22 eV, a spread of 109% of r²SCAN's value, and differ on its sign. Only r²SCAN is at its own minimum and saddle, which may explain part of that.", "diffusivity": {"log₁₀ D, with D in m²/s": {"100 °C": {"r²SCAN": -9.6, "r²SCAN+rVV10": -8.7, "RPBE": -7.5}, "400 °C": {"r²SCAN": -8.4, "r²SCAN+rVV10": -7.9, "RPBE": -7.3}, "800 °C": {"r²SCAN": -7.8, "r²SCAN+rVV10": -7.6, "RPBE": -7.2}}, "activation energy at 400 °C, eV": {"r²SCAN": 0.19, "r²SCAN+rVV10": 0.13, "RPBE": 0.03}, "log₁₀ D₀ at 400 °C, with D₀ in m²/s": {"r²SCAN": -6.9, "r²SCAN+rVV10": -7.0, "RPBE": -7.0}}, "log₁₀ of the permeability, in atoms m⁻¹ s⁻¹": {"under F₂": {"100 °C": {"r²SCAN": 42.4, "r²SCAN+rVV10": 43.7, "RPBE": 38.4}, "400 °C": {"r²SCAN": 31.9, "r²SCAN+rVV10": 32.6, "RPBE": 29.6}, "800 °C": {"r²SCAN": 27.1, "r²SCAN+rVV10": 27.5, "RPBE": 25.6}}, "under HF and H₂": {"100 °C": {"r²SCAN": 5.0, "r²SCAN+rVV10": 6.3, "RPBE": 2.6}, "400 °C": {"r²SCAN": 11.0, "r²SCAN+rVV10": 11.7, "RPBE": 9.6}, "800 °C": {"r²SCAN": 13.9, "r²SCAN+rVV10": 14.3, "RPBE": 13.0}}}}, "the lowest form, in r²SCAN": {"form": "The guest lies 1.52 Å from the nearest site, which is one of Al.", "guest's nearest atoms' distances, Å": {"Al": [1.81, 1.81]}, "guest's Bader charge, e": -0.97, "guest's Bader volume, Å³": 11.8, "quanta of the guest's vibrations, meV": [11, 46, 57], "relaxation volume, Å³": 14.0, "strain energy of the fixed cell, eV": 0.04, "atoms around the guest (x y z from it, Å)": "Al 0.45 0.45 -1.69; Al 0.45 0.45 1.69; Au -1.69 -1.69 0.00; Au 1.92 1.92 0.00; Al -2.91 0.09 -1.51; Al 0.09 -2.91 -1.51; Al -2.91 0.09 1.51; Al 0.09 -2.91 1.51"}, "the highest saddle for travel in all three dimensions, in r²SCAN": {"on a hop in which": "the guest moves 1.91 Å", "form": "The guest lies 1.93 Å from the nearest site, which is one of Al.", "guest's nearest atoms' distances, Å": {"Al": [1.87, 2.38, 2.38]}, "guest's Bader charge, e": -0.96, "guest's Bader volume, Å³": 10.7, "quanta of the guest's vibrations across the path, meV": [25, 39], "relaxation volume, Å³": 6.3, "strain energy of the fixed cell, eV": 0.01, "atoms around the guest (x y z from it, Å)": "Al -0.87 1.17 -1.17; Al -0.96 -1.83 -1.20; Al -0.96 1.20 1.83; Au -2.65 -0.35 0.35; Al 2.09 1.23 -1.23; Al -1.00 -1.84 1.84; Au 0.58 2.80 0.32; Au 0.58 -0.32 -2.80; Al 2.06 -1.81 -1.23; Al 2.06 1.23 1.81; Al 2.06 -1.81 1.81; Au 0.54 -3.30 0.31; Au 0.54 -0.31 3.30"}, "path": {"about": "These hops can be repeated without end, with any steps between forms that differ by under 0.35 Å, which are taken to have no barrier and aren't listed. Energies here are r²SCAN's with the quicker settings, which can be 0.1 eV or more off, over form A, which is the lowest. A form with no energy wasn't fully relaxed in DFT, and its shape may be a learned potential's.", "forms": {"A": {"energy, eV": 0.0, "form": "The guest lies 1.52 Å from the nearest site, which is one of Al.", "guest's nearest atoms' distances, Å": {"Al": [1.81, 1.81]}}, "B": {"energy, eV": 0.06, "form": "The guest lies 1.5 Å from the nearest site, which is one of Al.", "guest's nearest atoms' distances, Å": {"Al": [1.79, 1.79]}}}, "hops": [{"from": "A", "to": "B", "in which": "an atom of Al moves 0.87 Å", "top, eV": 0.08}, {"from": "B", "to": "A", "in which": "an atom of Al moves 0.87 Å", "top, eV": 0.08}, {"from": "A", "to": "A", "in which": "the guest moves 1.91 Å", "top, eV": 0.32}]}, "notes_on_the_results": {"doubts": ["With the quicker settings, which chose the path, r²SCAN's barrier was 0.32 eV.", "In at least one method the saddle hardly lies above the resting form, or lies below it, so that method's barrier is too small to resolve at these structures."]}, "run_times": ["a perfect crystal, relaxed in r²SCAN in VASP, 4 runs (1 to 3 atoms): 50 to 234 s each on 32 vCPUs (AMD EPYC, Intel Xeon).", "a perfect crystal, relaxed in PBEsol in VASP, 3 runs (1 to 3 atoms): 27 to 57 s each on 32 vCPUs (AMD EPYC).", "a perfect crystal, relaxed in RPBE in VASP, 3 runs (1 to 3 atoms): 27 to 71 s each on 32 vCPUs (AMD EPYC).", "a perfect crystal, relaxed in r²SCAN+rVV10 in VASP, 3 runs (1 to 3 atoms): 52 to 129 s each on 32 vCPUs (AMD EPYC).", "a reference gas, relaxed in r²SCAN in VASP, with its vibrations, 3 runs (2 atoms): 197 to 355 s each on 16 vCPUs (AMD EPYC, Intel Xeon).", "a reference gas, relaxed in PBEsol in VASP, with its vibrations, 3 runs (2 atoms): 142 to 195 s each on 16 vCPUs (AMD EPYC, Intel Xeon).", "a reference gas, relaxed in RPBE in VASP, with its vibrations, 3 runs (2 atoms): 90 to 153 s each on 16 vCPUs (AMD EPYC).", "a reference gas, relaxed in r²SCAN+rVV10 in VASP, with its vibrations, 3 runs (2 atoms): 550 to 829 s each on 16 vCPUs (AMD EPYC).", "single points in r²SCAN and r²SCAN+rVV10 in VASP, with Bader charges by critic2, and r²SCAN's levels on the fine mesh, 7 runs (96 to 97 atoms): 1,192 to 4,480 s each on 32 vCPUs (AMD EPYC).", "a PBEsol single point in VASP, on the coarse mesh, 7 runs (96 to 97 atoms): 254 to 404 s each on 16 vCPUs (AMD EPYC, Intel Xeon).", "a RPBE single point in VASP, on the coarse mesh, 7 runs (96 to 97 atoms): 237 to 539 s each on 16 vCPUs (AMD EPYC).", "a search for forms and paths with the learned potential PET-MAD-S 1.6, which only proposes structures (97 atoms): 1,121 s on 8 vCPUs (AMD EPYC).", "a search for forms and paths with the learned potential PET-OMat-S 1.0, which only proposes structures (97 atoms): 1,263 s on 8 vCPUs (Intel Xeon).", "the choice of the next runs, with any further paths from the learned potential PET-MAD-S 1.6, 9 runs: 2 to 33 s each on 4 vCPUs (AMD EPYC, Intel Xeon).", "a r²SCAN single point in VASP, to screen a proposed structure, 16 runs (97 atoms): 266 to 833 s each on 16 vCPUs (AMD EPYC, Intel Xeon).", "a r²SCAN relaxation in VASP, with the guest's force constants, 4 runs (97 atoms): 1,155 to 4,558 s each on 32 vCPUs (AMD EPYC).", "a r²SCAN search for a saddle in VASP, with the guest's force constants and a descent to its ends, 6 runs (97 atoms): 1,336 to 4,773 s each on 32 vCPUs (AMD EPYC, Intel Xeon).", "a r²SCAN search for a saddle in VASP, from an elastic band, with the guest's force constants and a descent to its ends (97 atoms): 3,010 s on 32 vCPUs (AMD EPYC).", "PBEsol single points in VASP, with and without spin, 2 runs (97 atoms): 740 to 1,007 s each on 16 vCPUs (AMD EPYC)."]}